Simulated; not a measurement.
{"material": "Fm-3m Mg₂Si(111) on C2/m As₂Te₃(001)", "family": "junctions of semiconductors and insulators", "design": {"substrate": "As2Te3", "film": "Mg2Si", "fit": 1}, "method": "One abrupt interface between two stoichiometric slabs in vacuum, at 0 K, with the film strained to the substrate. Indices are on the axes of each space group's standard setting. Each crystal was relaxed beforehand in r²SCAN+rVV10 in VASP. The learned potential PET-MAD ranked its faces and endings, and with D3 chose the arrangement, and but for magnetic metals and some other magnets set the film's thinning and inner displacements and each slab's far face, which DFT holds as they are. r²SCAN+rVV10 in our DFT code (PAW, 480 eV, dipole correction) relaxed up to 6 Å on each side of the interface, and the same atoms of each slab alone, for up to three pairs of endings. The values are those of the pair with the highest work of separation less the cost of its two cuts, which is the potential's less what the bare slabs gain in DFT. Band edges are those of the unstrained bulk crystals in HSE06, plus any spin–orbit shift from r²SCAN in VASP, lined up by the atoms' potentials in each slab's middle, and followed to the interface along any field there.", "check_against_measurements": {"summary": "The valence offsets were compared with published measurements on 103 pairs, whatever face was measured, and the conduction offsets on 40, many of them derived from measured gaps. They were 0.91 and 0.93 eV off (root mean square). Half of the valence offsets were within 0.38 eV, but 19 missed by over 1 eV, and the worst by 3.9 eV. Sorted afterwards, those with a face that is said to be made neutral by a partly filled plane, or with a warning of a field, did no better than predicting no change, and those with a gap of over 6 eV were about 1.2 eV off. The work and the dipole are unchecked. About a fifth of the library was added after this comparison: most of its magnets, ordered alloys and semimetals, every crystal of over 24 atoms, and those with Pr, Nd or a noble gas.", "properties": {"valence offset": {"bar": "missed, with a mean error in a change of 0.92 eV, against a bar of 0.35 and 1.76 for predicting no change", "least_change_taken_as_resolved": "0.95 eV"}, "conduction offset": {"bar": "missed, with a mean error in a change of 0.70 eV, against a bar of 0.35 and 1.42 for predicting no change", "least_change_taken_as_resolved": "0.95 eV"}}}, "known_limit": "Our DFT code often warns that a k-mesh, which is shifted off Γ, lacks the crystal's symmetry. For 107 bulk crystals with that warning, the HSE06 gaps were within 0.1 eV of VASP's. Its effect on the slabs is untested.", "warnings": ["Spin–orbit coupling may close or invert As₂Te₃'s gap, which these edges don't allow for, so they may be out by a few tenths of an eV.", "Nothing tests how far the two crystals would react in time, or whether this interface could be grown. Other faces, endings or oxygen contents can give very different values."], "caution": "Some of these results are doubtful; see the notes after them.", "substrate": {"formula": "As2Te3", "space_group": "C2/m", "lattice_lengths_A": [14.653, 4.022, 10.022], "face": "(001)", "cells_in_the_ending": 1, "outer_planes_before_relaxing": "As, Te at 1.0 Å, Te at 1.5 Å, As at 3.0 Å", "on_the_relaxed_bare_face": "each element's outermost atom lies at a depth of 0.0 Å for As and 0.8 Å for Te", "hse06_gap_eV": 0.67, "r2scan_rvv10_gap_without_spin_orbit_coupling_eV": 0.57, "spin_orbit_coupling_included": true, "bare_ionisation_energy_eV": 4.89, "bare_electron_affinity_eV": 4.23}, "film": {"formula": "Mg2Si", "space_group": "Fm-3m", "lattice_lengths_A": [6.322, 6.322, 6.322], "face": "(111)", "cells_in_the_ending": 1, "outer_planes_before_relaxing": "Mg, Si at 0.9 Å, Mg at 1.8 Å", "on_the_relaxed_bare_face": "each element's outermost atom lies at a depth of 0.0 Å for Mg and 0.7 Å for Si", "note": "The lattice lengths are the unstrained crystal's, and the bare levels the strained film's.", "hse06_gap_eV": 0.54, "r2scan_rvv10_gap_without_spin_orbit_coupling_eV": 0.4, "spin_orbit_coupling_included": false, "bare_ionisation_energy_eV": 3.29, "bare_electron_affinity_eV": 2.75}, "fit": "7 cells of Mg₂Si(111) on 4 of As₂Te₃(001), with [1-21] along [1-10], in 117.9 Å² and 267 atoms; the film is strained by +0.2% and −2.9% in the plane and +0.8% along its normal", "values": {"valence_offset_eV": 0.17, "conduction_offset_eV": 0.04, "work_of_separation_J_per_m2": 0.67, "shortest_distance_across_A": 2.38, "interface_dipole_eV": -1.44, "alignment": "between types I and II, as the two conduction edges are nearly level"}, "standard_errors": {}, "definitions": {"valence_offset_eV": "The film's valence edge less the substrate's.", "conduction_offset_eV": "The film's conduction edge less the substrate's.", "work_of_separation_J_per_m2": "The energy to part the interface into two relaxed slabs, with the film still strained.", "shortest_distance_across_A": "The shortest distance between an atom of the substrate and one of the film.", "interface_dipole_eV": "How far joining raises the film's levels against the substrate's, from where a common vacuum level puts them."}, "search": ["the learned potential PET-MAD, with D3's dispersion, relaxed 32 placings, and has a work of separation of 0.88 J/m² for this one", "As₂Te₃ ends, before relaxing and in one cell of its face, in As, Te at 1.0 Å, Te at 1.5 Å, As at 3.0 Å", "Mg₂Si ends, before relaxing and in one cell of its face, in Mg, Si at 0.9 Å, Mg at 1.8 Å"], "other_endings": [], "bonding": "shortest distance across 2.38 Å (Si–As, the film's atom first); contacts within 1.17 times their covalent radii and 0.7 Å of both atoms' shortest: Si–As 1.7 per nm² at 2.38–2.44 Å, Mg–As 3.4 per nm² at 2.60–2.73 Å, Mg–Te 5.1 per nm² at 2.83–3.10 Å", "structure": {"cell_A": [[2.011, 7.327, 0.0], [-14.076, 7.327, 0.0], [0.0, 0.0, 67.2]], "symbols": "As Te Te As Te Te As Te Te As As Te Te As Te Te As Te Te As As Te Te As Te Te As Te Te As As Te Te As Te Te As Te Te As As Te Te As Te Te As Te Te As As Te Te As Te Te As Te Te As As Te Te As Te Te As Te Te As As Te Te As Te Te As Te Te As As Te Te As Te Te As Te Te As As Te Te As Te Te As Te Te As As Te Te As Te Te As Te Te As As Te Te As Te Te As Te Te As Mg Si Mg Mg Si Mg Mg Si Mg Mg Si Mg Mg Si Mg Mg Si Mg Mg Si Mg Mg Si Mg Mg Si Mg Mg Si Mg Mg Si Mg Mg Si Mg Mg Si Mg Mg Si Mg Mg Si Mg Mg Si Mg Mg Si Mg Mg Si Mg Mg Si Mg Mg Si Mg Mg Si Mg Mg Si Mg Mg Si Mg Mg Si Mg Mg Si Mg Mg Si Mg Mg Si Mg Mg Si Mg Mg Si Mg Mg Si Mg Mg Si Mg Mg Si Mg Mg Si Mg Mg Si Mg Mg Si Mg Mg Si Mg Mg Si Mg Mg Si Mg Mg Si Mg Mg Si Mg Mg Si Mg Mg Si Mg Mg Si Mg Mg Si Mg Mg Si Mg Mg Si Mg Mg Si Mg Mg Si Mg Mg Si Mg", "substrate_atoms": 120, "positions_from_the_learned_potential_A": [[-10.04, 6.98, 6.55], [-10.05, 9.43, 7.4], [-10.04, 13.23, 7.99], [-8.05, 8.63, 9.37], [-8.04, 11.13, 10.46], [-10.06, 7.62, 11.12], [-10.05, 10.15, 12.22], [-10.05, 12.77, 13.68], [-8.04, 9.25, 14.15], [-8.04, 11.68, 15.17], [-10.05, 7.87, 16.43], [-10.05, 10.3, 17.45], [-12.06, 6.78, 17.93], [-8.04, 9.4, 19.39], [-8.04, 11.93, 20.47], [-10.05, 8.43, 21.12], [-10.05, 10.96, 22.21], [-10.05, 13.58, 23.67], [-8.04, 10.06, 24.14], [-8.04, 12.49, 25.16], [-10.05, 8.68, 26.42], [-10.05, 11.11, 27.44], [-8.04, 7.59, 27.92], [-8.04, 10.21, 29.38], [-9.94, 5.39, 30.57], [-10.08, 9.32, 31.24], [-10.07, 11.74, 32.33], [-12.8, 7.58, 34.36], [-7.99, 10.61, 34.12], [-11.23, 6.16, 35.94], [-6.02, 6.98, 6.55], [-6.03, 9.43, 7.4], [-8.03, 5.91, 7.99], [-4.03, 8.63, 9.37], [-6.03, 3.81, 10.46], [-6.03, 7.62, 11.12], [-6.03, 10.15, 12.22], [-8.04, 5.44, 13.68], [-4.02, 9.25, 14.15], [-6.03, 4.35, 15.17], [-6.03, 7.87, 16.43], [-6.03, 10.3, 17.45], [-8.04, 6.78, 17.93], [-4.02, 9.4, 19.39], [-6.03, 4.61, 20.47], [-6.03, 8.43, 21.12], [-6.03, 10.96, 22.21], [-8.04, 6.25, 23.67], [-4.02, 10.06, 24.14], [-6.03, 5.16, 25.16], [-6.03, 8.68, 26.42], [-6.03, 11.11, 27.44], [-4.02, 7.59, 27.92], [-4.02, 10.21, 29.38], [-5.97, 5.38, 30.51], [-6.01, 9.2, 31.06], [-8.22, 4.32, 32.38], [-8.0, 7.07, 33.88], [-6.05, 3.28, 34.46], [-6.78, 5.63, 35.71], [-12.05, 14.3, 6.55], [0.0, 2.1, 7.4], [0.01, 5.91, 7.99], [-12.07, 8.63, 9.37], [-12.06, 11.13, 10.46], [-0.0, 0.3, 11.12], [-0.0, 2.82, 12.22], [-0.0, 5.44, 13.68], [-12.06, 9.25, 14.15], [-12.06, 11.68, 15.17], [-0.0, 0.54, 16.43], [-0.0, 2.98, 17.45], [0.0, 6.78, 17.93], [-12.06, 9.4, 19.39], [-12.06, 11.93, 20.47], [-0.0, 1.1, 21.12], [-0.0, 3.63, 22.21], [-0.0, 6.25, 23.67], [-12.06, 10.06, 24.14], [-12.06, 12.49, 25.16], [-0.0, 1.35, 26.42], [-0.0, 3.79, 27.44], [-12.06, 7.59, 27.92], [-12.06, 10.21, 29.38], [-12.04, 12.72, 30.5], [0.02, 1.86, 31.07], [-0.08, 4.39, 32.08], [-0.1, 7.17, 33.27], [-11.98, 10.91, 34.2], [1.34, 5.93, 35.12], [-2.0, 6.98, 6.55], [-4.02, 2.1, 7.4], [-4.01, 5.91, 7.99], [-2.01, 1.3, 9.37], [-2.01, 3.81, 10.46], [-2.01, 7.62, 11.12], [-4.02, 2.82, 12.22], [-4.02, 5.44, 13.68], [-2.01, 1.92, 14.15], [-2.01, 4.35, 15.17], [-2.01, 7.87, 16.43], [-4.02, 2.98, 17.45], [-4.02, 6.78, 17.93], [-2.01, 2.07, 19.39], [-2.01, 4.61, 20.47], [-2.01, 8.43, 21.12], [-4.02, 3.63, 22.21], [-4.02, 6.25, 23.67], [-2.01, 2.73, 24.14], [-2.01, 5.16, 25.16], [-2.01, 8.68, 26.42], [-4.02, 3.79, 27.44], [0.0, 7.59, 27.92], [-2.01, 2.88, 29.38], [-2.08, 5.35, 30.54], [-2.02, 9.19, 31.08], [-4.22, 4.36, 32.33], [-4.16, 7.07, 33.58], [-1.95, 3.49, 34.22], [-2.04, 6.09, 34.69], [-8.26, 12.33, 60.65], [-8.94, 9.88, 59.93], [-10.76, 11.63, 58.93], [-8.92, 9.88, 57.15], [-10.75, 11.63, 56.21], [-8.27, 12.32, 55.3], [-10.74, 11.63, 53.47], [-8.26, 12.33, 52.55], [-8.94, 9.88, 51.62], [-8.25, 12.33, 49.79], [-8.93, 9.88, 48.87], [-10.76, 11.63, 47.94], [-8.92, 9.88, 46.11], [-10.75, 11.63, 45.19], [-8.27, 12.32, 44.26], [-10.74, 11.63, 42.43], [-8.25, 12.3, 41.52], [-8.94, 9.83, 40.56], [-8.36, 12.29, 38.73], [-8.95, 9.83, 37.9], [-10.77, 11.44, 36.81], [-11.42, 9.19, 60.65], [-12.1, 6.74, 59.93], [0.15, 1.16, 58.93], [-12.08, 6.74, 57.15], [0.17, 1.16, 56.21], [-11.43, 9.18, 55.3], [0.17, 1.16, 53.47], [-11.42, 9.19, 52.55], [-12.1, 6.74, 51.62], [-11.41, 9.19, 49.79], [-12.09, 6.74, 48.87], [0.15, 1.16, 47.94], [-12.08, 6.74, 46.11], [0.16, 1.16, 45.19], [-11.43, 9.18, 44.26], [0.17, 1.16, 42.43], [-11.43, 9.18, 41.55], [-12.09, 6.73, 40.64], [-11.39, 9.15, 38.75], [-12.26, 6.74, 38.02], [0.09, 1.24, 36.88], [-1.66, 2.91, 60.65], [-0.33, 7.79, 59.93], [-4.16, 2.21, 58.93], [-0.3, 7.79, 57.15], [-4.14, 2.21, 56.21], [-1.67, 2.9, 55.3], [-4.14, 2.21, 53.47], [-1.66, 2.91, 52.55], [-0.32, 7.79, 51.62], [-1.65, 2.91, 49.79], [-0.31, 7.79, 48.87], [-4.15, 2.21, 47.94], [-0.31, 7.79, 46.11], [-4.14, 2.21, 45.19], [-1.67, 2.9, 44.26], [-4.14, 2.21, 42.43], [-1.67, 2.92, 41.55], [-0.32, 7.82, 40.54], [-1.69, 2.93, 38.76], [-0.38, 7.88, 37.79], [-4.15, 2.43, 36.67], [1.5, 6.05, 60.65], [0.82, 3.6, 59.93], [-1.0, 5.35, 58.93], [0.84, 3.6, 57.15], [-0.98, 5.35, 56.21], [1.49, 6.04, 55.3], [-0.98, 5.35, 53.47], [1.5, 6.05, 52.55], [0.82, 3.6, 51.62], [1.51, 6.05, 49.79], [0.83, 3.6, 48.87], [-1.0, 5.35, 47.94], [0.84, 3.6, 46.11], [-0.99, 5.35, 45.19], [1.49, 6.04, 44.26], [-0.98, 5.35, 42.43], [1.5, 6.05, 41.52], [0.82, 3.59, 40.57], [1.41, 6.04, 38.7], [0.81, 3.58, 37.9], [-1.03, 5.34, 37.03], [-5.97, 3.95, 60.65], [-4.63, 8.84, 59.93], [-6.45, 10.58, 58.93], [-4.61, 8.84, 57.15], [-6.44, 10.58, 56.21], [-5.97, 3.95, 55.3], [-6.44, 10.58, 53.47], [-5.96, 3.95, 52.55], [-4.63, 8.84, 51.62], [-5.96, 3.95, 49.79], [-4.62, 8.84, 48.87], [-6.45, 10.58, 47.94], [-4.62, 8.84, 46.11], [-6.44, 10.58, 45.19], [-5.97, 3.95, 44.26], [-6.44, 10.58, 42.43], [-5.97, 3.96, 41.53], [-4.65, 8.86, 40.55], [-5.93, 4.04, 38.71], [-4.63, 8.95, 37.85], [-6.54, 10.5, 36.64], [-2.81, 7.09, 60.65], [-3.49, 4.65, 59.93], [-5.31, 6.39, 58.93], [-3.46, 4.65, 57.15], [-5.29, 6.4, 56.21], [-2.81, 7.09, 55.3], [-5.29, 6.39, 53.47], [-2.8, 7.09, 52.55], [-3.48, 4.65, 51.62], [-2.8, 7.09, 49.79], [-3.47, 4.65, 48.87], [-5.3, 6.39, 47.94], [-3.47, 4.65, 46.11], [-5.29, 6.39, 45.19], [-2.81, 7.09, 44.26], [-5.29, 6.39, 42.43], [-2.81, 7.12, 41.55], [-3.48, 4.69, 40.58], [-2.79, 7.22, 38.78], [-3.48, 4.74, 37.92], [-4.53, 6.74, 36.4], [-7.12, 8.14, 60.65], [-7.79, 5.7, 59.93], [-9.61, 7.44, 58.93], [-7.77, 5.7, 57.15], [-9.6, 7.44, 56.21], [-7.12, 8.14, 55.3], [-9.59, 7.44, 53.47], [-7.11, 8.14, 52.55], [-7.79, 5.7, 51.62], [-7.11, 8.14, 49.79], [-7.78, 5.7, 48.87], [-9.61, 7.44, 47.94], [-7.78, 5.7, 46.11], [-9.6, 7.44, 45.19], [-7.12, 8.14, 44.26], [-9.59, 7.44, 42.43], [-7.12, 8.12, 41.52], [-7.79, 5.68, 40.61], [-7.02, 8.09, 38.67], [-7.95, 5.63, 37.84], [-9.17, 7.68, 36.39]], "relaxed_positions_A": [[-10.04, 6.98, 6.55], [-10.05, 9.43, 7.4], [-10.04, 13.23, 7.99], [-8.05, 8.63, 9.37], [-8.04, 11.13, 10.46], [-10.06, 7.62, 11.12], [-10.05, 10.15, 12.22], [-10.05, 12.77, 13.68], [-8.04, 9.25, 14.15], [-8.04, 11.68, 15.17], [-10.05, 7.87, 16.43], [-10.05, 10.3, 17.45], [-12.06, 6.78, 17.93], [-8.04, 9.4, 19.39], [-8.04, 11.93, 20.47], [-10.05, 8.43, 21.12], [-10.05, 10.96, 22.21], [-10.05, 13.58, 23.67], [-8.04, 10.06, 24.14], [-8.04, 12.49, 25.16], [-10.05, 8.68, 26.42], [-10.05, 11.11, 27.44], [-8.04, 7.59, 27.92], [-8.04, 10.21, 29.38], [-9.97, 5.37, 30.58], [-10.08, 9.31, 31.21], [-10.08, 11.73, 32.29], [-12.63, 7.53, 34.24], [-8.03, 10.63, 34.12], [-11.19, 6.15, 35.99], [-6.02, 6.98, 6.55], [-6.03, 9.43, 7.4], [-8.03, 5.91, 7.99], [-4.03, 8.63, 9.37], [-6.03, 3.81, 10.46], [-6.03, 7.62, 11.12], [-6.03, 10.15, 12.22], [-8.04, 5.44, 13.68], [-4.02, 9.25, 14.15], [-6.03, 4.35, 15.17], [-6.03, 7.87, 16.43], [-6.03, 10.3, 17.45], [-8.04, 6.78, 17.93], [-4.02, 9.4, 19.39], [-6.03, 4.61, 20.47], [-6.03, 8.43, 21.12], [-6.03, 10.96, 22.21], [-8.04, 6.25, 23.67], [-4.02, 10.06, 24.14], [-6.03, 5.16, 25.16], [-6.03, 8.68, 26.42], [-6.03, 11.11, 27.44], [-4.02, 7.59, 27.92], [-4.02, 10.21, 29.38], [-6.01, 5.38, 30.51], [-6.03, 9.22, 31.08], [-8.23, 4.29, 32.37], [-7.96, 7.05, 33.93], [-6.05, 3.23, 34.44], [-6.76, 5.58, 35.73], [-12.05, 14.3, 6.55], [0.0, 2.1, 7.4], [0.01, 5.91, 7.99], [-12.07, 8.63, 9.37], [-12.06, 11.13, 10.46], [-0.0, 0.3, 11.12], [0.0, 2.82, 12.22], [0.0, 5.44, 13.68], [-12.06, 9.25, 14.15], [-12.06, 11.68, 15.17], [0.0, 0.54, 16.43], [0.0, 2.98, 17.45], [0.0, 6.78, 17.93], [-12.06, 9.4, 19.39], [-12.06, 11.93, 20.47], [0.0, 1.1, 21.12], [0.0, 3.63, 22.21], [0.0, 6.25, 23.67], [-12.06, 10.06, 24.14], [-12.06, 12.49, 25.16], [0.0, 1.35, 26.42], [0.0, 3.79, 27.44], [-12.06, 7.59, 27.92], [-12.06, 10.21, 29.38], [-12.05, 12.72, 30.46], [0.02, 1.85, 31.05], [-0.08, 4.39, 32.03], [-0.13, 7.12, 33.19], [-12.02, 10.94, 34.22], [1.43, 6.04, 35.02], [-2.0, 6.98, 6.55], [-4.02, 2.1, 7.4], [-4.01, 5.91, 7.99], [-2.01, 1.3, 9.37], [-2.01, 3.81, 10.46], [-2.01, 7.62, 11.12], [-4.02, 2.82, 12.22], [-4.02, 5.44, 13.68], [-2.01, 1.92, 14.15], [-2.01, 4.35, 15.17], [-2.01, 7.87, 16.43], [-4.02, 2.98, 17.45], [-4.02, 6.78, 17.93], [-2.01, 2.07, 19.39], [-2.01, 4.61, 20.47], [-2.01, 8.43, 21.12], [-4.02, 3.63, 22.21], [-4.02, 6.25, 23.67], [-2.01, 2.73, 24.14], [-2.01, 5.16, 25.16], [-2.01, 8.68, 26.42], [-4.02, 3.79, 27.44], [0.0, 7.59, 27.92], [-2.01, 2.88, 29.38], [-2.08, 5.35, 30.5], [-2.04, 9.19, 31.06], [-4.22, 4.37, 32.29], [-4.15, 7.03, 33.58], [-1.99, 3.43, 34.14], [-2.02, 6.02, 34.67], [-8.26, 12.35, 60.71], [-8.94, 9.91, 59.99], [-10.76, 11.65, 58.99], [-8.92, 9.91, 57.21], [-10.74, 11.65, 56.27], [-8.27, 12.35, 55.36], [-10.74, 11.65, 53.54], [-8.26, 12.35, 52.61], [-8.94, 9.91, 51.68], [-8.25, 12.35, 49.86], [-8.93, 9.91, 48.93], [-10.76, 11.65, 48.0], [-8.92, 9.91, 46.18], [-10.75, 11.65, 45.25], [-8.27, 12.35, 44.32], [-10.74, 11.65, 42.5], [-8.25, 12.33, 41.56], [-8.93, 9.85, 40.61], [-8.35, 12.29, 38.77], [-8.96, 9.83, 37.93], [-10.79, 11.44, 36.8], [-11.42, 9.21, 60.71], [-12.1, 6.77, 59.99], [0.16, 1.18, 58.99], [-12.08, 6.77, 57.21], [0.17, 1.18, 56.27], [-11.43, 9.21, 55.36], [0.18, 1.18, 53.54], [-11.42, 9.21, 52.61], [-12.1, 6.77, 51.68], [-11.41, 9.21, 49.86], [-12.09, 6.77, 48.93], [0.16, 1.18, 48.0], [-12.08, 6.77, 46.18], [0.17, 1.18, 45.25], [-11.43, 9.21, 44.32], [0.18, 1.18, 42.5], [-11.43, 9.2, 41.59], [-12.09, 6.74, 40.68], [-11.4, 9.18, 38.82], [-12.26, 6.78, 38.02], [0.09, 1.27, 36.82], [-1.65, 2.93, 60.71], [-0.32, 7.81, 59.99], [-4.15, 2.23, 58.99], [-0.3, 7.81, 57.21], [-4.14, 2.23, 56.27], [-1.66, 2.93, 55.36], [-4.13, 2.23, 53.54], [-1.65, 2.93, 52.61], [-0.32, 7.81, 51.68], [-1.64, 2.93, 49.86], [-0.31, 7.81, 48.93], [-4.15, 2.23, 48.0], [-0.3, 7.81, 46.18], [-4.14, 2.23, 45.25], [-1.66, 2.93, 44.32], [-4.13, 2.23, 42.5], [-1.66, 2.94, 41.6], [-0.32, 7.85, 40.6], [-1.68, 2.95, 38.81], [-0.37, 7.92, 37.83], [-4.14, 2.46, 36.66], [1.51, 6.07, 60.71], [0.83, 3.63, 59.99], [-0.99, 5.37, 58.99], [0.85, 3.63, 57.21], [-0.98, 5.37, 56.27], [1.5, 6.07, 55.36], [-0.97, 5.37, 53.54], [1.51, 6.07, 52.61], [0.83, 3.63, 51.68], [1.52, 6.07, 49.86], [0.84, 3.63, 48.93], [-0.99, 5.37, 48.0], [0.85, 3.63, 46.18], [-0.98, 5.37, 45.25], [1.5, 6.07, 44.32], [-0.97, 5.37, 42.5], [1.5, 6.07, 41.56], [0.81, 3.61, 40.62], [1.41, 6.06, 38.77], [0.8, 3.61, 37.93], [-1.0, 5.41, 37.06], [-5.96, 3.98, 60.71], [-4.63, 8.86, 59.99], [-6.45, 10.6, 58.99], [-4.61, 8.86, 57.21], [-6.44, 10.6, 56.27], [-5.97, 3.97, 55.36], [-6.43, 10.6, 53.54], [-5.96, 3.97, 52.61], [-4.63, 8.86, 51.68], [-5.95, 3.98, 49.86], [-4.62, 8.86, 48.93], [-6.45, 10.6, 48.0], [-4.61, 8.86, 46.18], [-6.44, 10.6, 45.25], [-5.97, 3.97, 44.32], [-6.43, 10.6, 42.5], [-5.96, 3.98, 41.58], [-4.64, 8.89, 40.59], [-5.92, 4.06, 38.76], [-4.62, 8.97, 37.85], [-6.58, 10.52, 36.65], [-2.8, 7.12, 60.71], [-3.48, 4.67, 59.99], [-5.3, 6.42, 58.99], [-3.46, 4.67, 57.21], [-5.29, 6.42, 56.27], [-2.81, 7.11, 55.36], [-5.28, 6.42, 53.54], [-2.8, 7.11, 52.61], [-3.48, 4.67, 51.68], [-2.79, 7.12, 49.86], [-3.47, 4.67, 48.93], [-5.3, 6.42, 48.0], [-3.46, 4.67, 46.18], [-5.29, 6.42, 45.25], [-2.81, 7.11, 44.32], [-5.28, 6.42, 42.5], [-2.8, 7.14, 41.59], [-3.47, 4.71, 40.63], [-2.79, 7.23, 38.83], [-3.47, 4.76, 37.93], [-4.53, 6.75, 36.41], [-7.11, 8.16, 60.71], [-7.79, 5.72, 59.99], [-9.61, 7.46, 58.99], [-7.77, 5.72, 57.21], [-9.6, 7.46, 56.27], [-7.12, 8.16, 55.36], [-9.59, 7.46, 53.54], [-7.11, 8.16, 52.61], [-7.79, 5.72, 51.68], [-7.1, 8.16, 49.86], [-7.78, 5.72, 48.93], [-9.61, 7.46, 48.0], [-7.77, 5.72, 46.18], [-9.6, 7.46, 45.25], [-7.12, 8.16, 44.32], [-9.59, 7.46, 42.5], [-7.11, 8.14, 41.55], [-7.78, 5.69, 40.64], [-7.01, 8.1, 38.72], [-7.95, 5.65, 37.86], [-9.15, 7.71, 36.41]], "largest_force_eV_per_A": 0.035}, "notes_on_the_results": {"warnings": ["The joined cell has next to no gap in r²SCAN, so the offsets depend on how the states there are filled.", "The joined cell has rearranged, moving an atom of As in As₂Te₃ by 1.4 Å, and another search could end elsewhere.", "The crystals have begun to react or mix, and the values include that. These atoms have lost at least half of their shortest bonds to their own crystal, and are bonded to the other: 1 As of As₂Te₃ (from Te to Si)."]}, "run_times": ["structure search with the learned potential PET-MAD and D3 (267 atoms): 552 s on 16 vCPUs (AMD EPYC).", "r²SCAN+rVV10 potentials and edges of a bulk crystal in our DFT code, 2 runs (3 to 10 atoms): 5 to 6 s each on 16 vCPUs (AMD EPYC).", "HSE06 band edges of a bulk crystal in our DFT code, 2 runs (3 to 10 atoms): 7 to 19 s each on 16 vCPUs (AMD EPYC).", "r²SCAN+rVV10 relaxation of a slab in our DFT code, 3 runs (120 to 267 atoms): 108 to 1,583 s each on 16 vCPUs (AMD EPYC).", "r²SCAN+rVV10 single point of a slab in our DFT code, 3 runs (120 to 267 atoms): 174 to 552 s each on 16 vCPUs (AMD EPYC, Intel Xeon)."]}